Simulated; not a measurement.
{"formula": "FrSn2Cl5", "space_group": "I4/mcm", "property": "effective masses", "method": {"name": "r²SCAN+rVV10 without spin–orbit coupling or phonons, as the bare bands' conductivity masses, averaged over each edge's carriers at 300 K", "program": "The DFT code and BoltzTraP2 26.3.1"}, "notes": ["A carrier's mass is the harmonic mean over directions.", "The distance to the next band is the least at one k-point, among the states within 0.1 eV of the edge.", "Spin–orbit coupling on its heavy atoms can change the masses markedly.", "Values are capped at 50 mₑ. A heavier mass is only rough, and the interpolation's noise can make it far too light.", "Coordinates of k are in the reciprocal axes of the conventional cell.", "The remaining notes are on the crystal's structure and ground state.", "Rough estimates, from structures that learned potentials relaxed, put some other structures of this formula higher, and DFT didn't calculate them.", "Nearly all the compounds of Fr from which the hull is built are copies of like elements' compounds, so a missing competing phase is likelier than usual.", "The gap of a halide in r²SCAN+rVV10 is typically 25 to 35% too narrow, by our tests."], "caution": "Some of these results are doubtful; see the notes after them.", "values": {"electron_mass_mₑ": 0.57, "electron_masses_by_direction_mₑ": {"in the ab plane": 0.38, "along c": "over 50"}, "electron_density_of_states_mass_mₑ": 1.5, "effective_density_of_conduction_states_at_300_K_per_cm3": 4.5e+19, "conduction_bottom_at": "zone-boundary point k = (0, 0, 1)", "distance_to_the_next_conduction_band_eV": 0.29, "hole_mass_mₑ": 3.3, "hole_masses_by_direction_mₑ": {"in the ab plane": 2.5, "along c": 8.5}, "hole_density_of_states_mass_mₑ": 6.8, "effective_density_of_valence_states_at_300_K_per_cm3": 4.5e+20, "valence_top_at": "near k = (0.3, 0.3, 1)", "distance_to_the_next_valence_band_eV": 0.0}, "structure": {"cell": {"a": 8.096, "c": 15.142}, "sites": [["Fr", "4a", 0, 0, 0.25], ["Sn", "8h", 0.1808, 0.6808, 0], ["Cl", "4c", 0, 0, 0], ["Cl", "16l", 0.1626, 0.6626, 0.3773]], "relaxed_in": "r²SCAN+rVV10", "starting_structure": "a guess, made by putting other elements into another crystal's structure, with its cell estimated from like compounds, by learned potentials and a fit to DFT's volumes"}, "ground_state": {"method": "r²SCAN+rVV10", "program": "dft", "energy_above_hull_meV_per_atom": 0, "magnetic_order": "none"}, "notes_on_the_results": {"notes": ["Electrons, whose edge lies at the zone-boundary point k = (0, 0, 1): 0.38 mₑ in the ab plane and 570 along c, with a harmonic mean of 0.57. Their density-of-states mass, with all bands and valleys, is 1.48 mₑ. At the edge's own wavevector, the next band lies 0.32 eV higher. Among the states within 0.1 eV of the edge, that vertical distance falls to about 0.29 eV."], "on_the_method": {"known_error": "We have no test on bands as narrow as its holes', whose masses depend strongly on the functional, and whose real carriers often hop as small polarons, while in our tests the electrons' masses of 12 semiconductors were 8% off HSE06's."}}, "run_times": {"this_property": ["r²SCAN+rVV10 single point with band energies, 6 runs (16 atoms, 16 k-points): from 19 s (bands at 18 k-points) to 73 s (bands at 250 k-points) on 16 vCPUs, summing to 4.8 min.", "r²SCAN+rVV10 single point with band energies (16 atoms, 16 k-points, bands at 1 k-point): 52 s on 4 vCPUs (Intel Xeon).", "BoltzTraP2, band interpolation and Boltzmann transport (16 atoms, 6 bands, 491 irreducible k-points): 8 s on 4 vCPUs (AMD EPYC).", "Together these used 80 vCPU-minutes."]}}